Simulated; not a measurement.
{"property": "local vibrational modes of a defect", "host": "Hf₀.₅Zr₀.₅O₂ in hafnia's polar orthorhombic form, with Hf and Zr in alternate (001) planes", "formula": "HfZrO4", "defect": "W on a site of Hf paired with an interstitial H", "symbol": "W_Hf–H_i", "charge": "0", "space_group_of_the_host": "Pc", "series": ["Local modes of an interstitial H paired with another defect, in Hf₀.₅Zr₀.₅O₂ in hafnia's polar orthorhombic form, with Hf and Zr in alternate (001) planes", "Local modes of W_Hf–H_i in Hf₀.₅Zr₀.₅O₂ in hafnia's polar orthorhombic form, with Hf and Zr in alternate (001) planes, by charge", "Local modes of W_Hf–H_i(0) across hosts"], "method": "Every value is calculated by DFT, and not measured, in the plane-wave PAW program VASP 6.6.1, and is in the meta-GGA r²SCAN unless it's under another method's name. The cell has 96 sites, on the lattice of r²SCAN in our DFT code, with one mean-value k-point, a cutoff of 500 eV and the PAW files H_GW, Hf_sv_GW, O_GW_new, W_sv_GW and Zr_sv_GW. Each run began with a rough one in PBEsol. The form and spin that it starts from were the lowest at this charge in HSE06, in a search of many sites, shapes and spins in our DFT code, on an earlier build, in which this charge is stable for some Fermi levels. That leaves out states whose carrier spreads into the host's bands. Such a search misses a lower form in about 4% of cases. r²SCAN relaxed that start, and moved the light atom (H#1) by ±0.02 Å along three axes. The other force constants began as the perfect supercell's in r²SCAN, with guessed springs for new bonds. Those that a local mode needs were then calculated, by further moves along it, until at least 95% of it lay along calculated moves. That analysis is by our own code. To compare methods, the screened hybrid HSE06 and the GGAs PBEsol and RPBE were each set to relax the defect in that cell, and to move it there along the highest of those modes, up to three (only the highest of a degenerate set), allowing for a small change in their shape. As a check, r²SCAN did the same in a larger cell, of 144 sites. All keep that one lattice. Each method's own would change its values. There is no dispersion term, spin–orbit coupling, temperature or zero-point expansion of the lattice.", "lab_check": "For modes of H, r²SCAN passed a check against 43 measured lines, mostly stretches, in Si, Ge, III–V and II–VI compounds and oxides. Taking the anharmonic fundamental where one is given, it was 3.3% off on average and 12% at worst, and its changes between defects in one host were 15% off, with the right sign in all 61 that were over 3%. Ten of those stretches have only a harmonic value, which was 5% too high on average. With the same anharmonic shifts, HSE06 was about 4% off (mostly too high), PBEsol 6% (mostly too low) and RPBE 3%. Over both H and heavier atoms, 45 isotope shifts were 4.6% off. Most of the measured lines were read in abstracts, reviews and tables, and no mode in a gap of the host's bands was among them.", "known_error": "In 95 defects in oxides, nitrides and other crystals with wide gaps, a cell of about twice this size changed local modes by 0.5% on average and 2.6% at most, but for one that relaxed otherwise. A 2×2×2 k-mesh changed those of about 120 defects by 0.2% on average and 3% at most. Harder PAW files at 950 eV changed 115 defects' modes by 0.5% on average and 7% at most. Moving every atom changed three defects' by at most 0.2%. A mode near a band's edge can count as local in one cell and not in another, and one can be missed if it's weakly localised, above all in a gap, or if it lies mostly on a displaced neighbour. Under 1,000 cm⁻¹ HSE06's values, which come from its forces, are now and then rough. ", "definitions": "A local mode here lies outside the perfect crystal's phonon bands (over 1% above their top, or in a gap and 2.5% clear of them), and has at least 30% of its kinetic energy on the light atoms and their neighbours. The defect's other atoms may have modes of their own, which are given apart, and only where they were calculated and lie over 2% above the bands. The point group is that of the atoms within about 3 Å of the defect, to 0.05 Å. Modes that it makes degenerate are given as one, at their mean, since the cell's shape and its k-points can split them, and can lower the point group too. Wavenumbers are harmonic unless they're called anharmonic, and are for each element's commonest isotope. Whether a mode shows in infrared absorption or Raman scattering isn't calculated. A light atom's force constants and own wavenumbers are with every other atom held, along its three principal axes, and aren't lines of a spectrum. Its quartiles are those of the wavenumbers among which its kinetic energy along that axis is shared once all atoms move. Inside the host's bands these are rough, since they rest mostly on the perfect crystal's force constants, and are no sharp lines. A small v is a vacancy.", "structure_in_r²SCAN": {"shape": "One W lies on a 7-fold site of Hf, with 1 H at 1.66 Å and 7 O at 2.05 to 2.21 Å. One H lies between the sites, with 1 W at 1.66 Å, 5 O at 2.02 to 2.16 Å and 1 Zr at 2.38 Å. Those two atoms are 1.66 Å apart.", "point_group": "C1", "atoms_Å": {"H#1": "0.000 0.000 0.000", "W#2": "-0.004 -0.264 1.639", "O#3": "0.555 0.915 -1.717", "O#4": "-0.943 1.480 1.101", "Zr#5": "2.232 -0.202 -0.799"}, "largest_force_left_eV/Å": 0.006}, "electrons_in_r²SCAN": {"net_spin_μB": 1, "moments_in_the_atoms'_spheres_μB": {"W#2": 0.82}, "least_gap_within_one_spin_at_the_k_point_eV": 1.89, "energies_of_other_net_spins_above_it_unrelaxed_eV": {"3 μB": 3.49}}, "top_of_the_host's_phonon_bands_in_r²SCAN": "784 cm⁻¹, from the force constants of a perfect cell of 144 sites. Those lack the long-range field of the longest longitudinal optical waves, which may lie higher, or in a gap. Without that field a gap among the optical bands can also close, and a mode in it then isn't listed.", "local_modes": [{"r²SCAN_wavenumber_cm⁻¹": 2092, "degeneracy": 1, "lies": "167% above the host's phonon bands", "motion": "It mainly stretches W#2–H#1.", "shares_of_its_kinetic_energy": {"H#1": 0.99}, "moves_for_a_longest_of_1": {"H#1": "0.01 0.25 -0.97"}, "changes_of_bonds_with_those_moves": {"H#1–W#2": 1.0, "H#1–O#3": -0.95, "H#1–O#4": 0.34, "H#1–Zr#5": -0.31}, "isotopes_in_r²SCAN": [{"change": "D in place of H at H#1", "wavenumber_cm⁻¹": 1486, "shift_cm⁻¹": -605.8, "ratio_of_H's_to_D's": 1.408}], "by_method_cm⁻¹": {"r²SCAN": 2092, "HSE06": 2117, "PBEsol": 1941, "RPBE": 2011, "r²SCAN in the larger cell": 2092}, "methods'_range_as_%_of_their_mean": 8.7}, {"r²SCAN_wavenumber_cm⁻¹": 1279, "degeneracy": 1, "lies": "63% above the host's phonon bands", "shares_of_its_kinetic_energy": {"H#1": 0.94, "O#4": 0.02}, "moves_for_a_longest_of_1": {"H#1": "0.60 -0.77 -0.19"}, "changes_of_bonds_with_those_moves": {"H#1–O#4": 0.97, "H#1–Zr#5": -0.7}, "isotopes_in_r²SCAN": [{"change": "D in place of H at H#1", "wavenumber_cm⁻¹": 934, "shift_cm⁻¹": -345.4, "ratio_of_H's_to_D's": 1.37}], "by_method_cm⁻¹": {"r²SCAN": 1279, "HSE06": 1293, "PBEsol": 1204, "RPBE": 1228, "r²SCAN in the larger cell": 1280}, "methods'_range_as_%_of_their_mean": 7.2}, {"r²SCAN_wavenumber_cm⁻¹": 1209, "degeneracy": 1, "lies": "54% above the host's phonon bands", "shares_of_its_kinetic_energy": {"H#1": 0.95}, "moves_for_a_longest_of_1": {"H#1": "-0.80 -0.58 -0.15"}, "changes_of_bonds_with_those_moves": {"H#1–O#3": 0.36, "H#1–O#4": 0.14, "H#1–Zr#5": 0.65}, "isotopes_in_r²SCAN": [{"change": "D in place of H at H#1", "wavenumber_cm⁻¹": 880, "shift_cm⁻¹": -328.7, "ratio_of_H's_to_D's": 1.374}], "by_method_cm⁻¹": {"r²SCAN": 1209, "HSE06": 1213, "PBEsol": 1145, "RPBE": 1165, "r²SCAN in the larger cell": 1208}, "methods'_range_as_%_of_their_mean": 5.7}], "light_atoms_in_r²SCAN": [{"atom": "H#1", "neighbours_Å": {"W#2": 1.661, "O#3": 2.023, "O#4": 2.071, "Zr#5": 2.379}, "principal_axes": [{"axis": "0.00 -0.25 0.97", "force_constant_eV/Å²": 16.1, "own_wavenumber_cm⁻¹": 2083, "quartiles_cm⁻¹": [2090, 2090, 2090]}, {"axis": "-0.60 0.78 0.20", "force_constant_eV/Å²": 5.77, "own_wavenumber_cm⁻¹": 1248, "quartiles_cm⁻¹": [1280, 1280, 1280]}, {"axis": "0.80 0.58 0.15", "force_constant_eV/Å²": 5.21, "own_wavenumber_cm⁻¹": 1185, "quartiles_cm⁻¹": [1210, 1210, 1210]}], "harmonic_zero_point_energy_saved_by_D_meV": 81}], "bonds_by_method_Å": {"H#1–W#2": {"r²SCAN": 1.661, "HSE06": 1.653, "PBEsol": 1.69, "RPBE": 1.677, "r²SCAN in the larger cell": 1.661}}, "host_crystal": {"primitive_cell_Å": ["0.0000 5.0511 0.0000", "-0.0077 0.0000 5.0781", "5.2654 0.0000 -0.0080"], "supercell_matrices": {"96 sites": [[0, 0, 2], [1, 2, 0], [-2, 0, 1]]}}, "run_times": ["r²SCAN relaxation, force constants and local modes, in VASP, in the small cell (97 atoms): 3,874 s on 16 vCPUs (Intel Xeon).", "HSE06 relaxation and displacements, in VASP, in the small cell (97 atoms): 24,633 s on 32 vCPUs (AMD EPYC).", "PBEsol relaxation and displacements, in VASP, in the small cell (97 atoms): 1,443 s on 16 vCPUs (AMD EPYC).", "RPBE relaxation and displacements, in VASP, in the small cell (97 atoms): 3,157 s on 16 vCPUs (AMD EPYC).", "r²SCAN relaxation and displacements, in VASP, in the main cell (145 atoms): 4,430 s on 32 vCPUs (AMD EPYC).", "r²SCAN single point at another spin, in VASP, in the small cell (97 atoms): 392 s on 16 vCPUs (AMD EPYC)."]}